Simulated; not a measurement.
{"material": "Pa-3 SrN₂O₆(110) on P-4m2 CdZnTe₂(100) [zincblende (110)]", "family": "junctions of semiconductors and insulators", "design": {"substrate": "CdZnTe2", "film": "SrN2O6", "fit": 1}, "method": "One abrupt interface between two stoichiometric slabs in vacuum, at 0 K, with the film strained to the substrate. Indices are on the axes of each space group's standard setting. Each crystal was relaxed beforehand in r²SCAN+rVV10 in VASP. The learned potential PET-MAD ranked its faces and endings, and with D3 chose the arrangement, and but for magnetic metals and some other magnets set the film's thinning and inner displacements and each slab's far face, which DFT holds as they are. r²SCAN+rVV10 in our DFT code (PAW, 480 eV, dipole correction) relaxed up to 6 Å on each side of the interface, and the same atoms of each slab alone, for up to three pairs of endings. The values are those of the pair with the highest work of separation less the cost of its two cuts, which is the potential's less what the bare slabs gain in DFT. Band edges are those of the unstrained bulk crystals in HSE06, plus any spin–orbit shift from r²SCAN in VASP, lined up by the atoms' potentials in each slab's middle, and followed to the interface along any field there.", "check_against_measurements": {"summary": "The valence offsets were compared with published measurements on 103 pairs, whatever face was measured, and the conduction offsets on 40, many of them derived from measured gaps. They were 0.91 and 0.93 eV off (root mean square). Half of the valence offsets were within 0.38 eV, but 19 missed by over 1 eV, and the worst by 3.9 eV. Sorted afterwards, those with a face that is said to be made neutral by a partly filled plane, or with a warning of a field, did no better than predicting no change, and those with a gap of over 6 eV were about 1.2 eV off. The work and the dipole are unchecked. About a fifth of the library was added after this comparison: most of its magnets, ordered alloys and semimetals, every crystal of over 24 atoms, and those with Pr, Nd or a noble gas.", "properties": {"valence offset": {"bar": "missed, with a mean error in a change of 0.92 eV, against a bar of 0.35 and 1.76 for predicting no change", "least_change_taken_as_resolved": "0.95 eV"}, "conduction offset": {"bar": "missed, with a mean error in a change of 0.70 eV, against a bar of 0.35 and 1.42 for predicting no change", "least_change_taken_as_resolved": "0.95 eV"}}}, "warnings": ["Under this face, CdZnTe₂'s ordered cell has planes with unlike shares of Cd and Zn, where a random alloy's are alike. So its bare levels and the values belong to this ordering and ending, and needn't be the alloy's.", "CdZnTe₂ is a small ordered cell, which stands for a crystal whose mixed atoms are usually disordered. Its gap and band edges may differ from a random one's by a few tenths of an eV.", "Only those faces of SrN₂O₆ that have small cells were tried, so it may have one of lower energy.", "Nothing tests how far the two crystals would react in time, or whether this interface could be grown. Other faces, endings or oxygen contents can give very different values."], "caution": "Some of these results are doubtful; see the notes after them.", "substrate": {"formula": "CdZnTe2", "space_group": "P-4m2", "lattice_lengths_A": [4.431, 4.431, 6.381], "face": "(100)", "cells_in_the_ending": 1, "outer_planes_before_relaxing": "CdTe, ZnTe at 2.2 Å", "on_the_relaxed_bare_face": "each element's outermost atom lies at a depth of 0.0 Å for Te, 0.7 Å for Cd and 2.3 Å for Zn", "hse06_gap_eV": 1.53, "r2scan_rvv10_gap_without_spin_orbit_coupling_eV": 1.36, "spin_orbit_coupling_included": true, "bare_ionisation_energy_eV": 5.32, "bare_electron_affinity_eV": 3.79}, "film": {"formula": "SrN2O6", "space_group": "Pa-3", "lattice_lengths_A": [7.684, 7.684, 7.684], "face": "(110)", "cells_in_the_ending": 1, "outer_planes_before_relaxing": "O₃, NO at 0.4 Å, Sr₂N₂O₂ at 1.4 Å, O₂ at 1.6 Å", "on_the_relaxed_bare_face": "each element's outermost atom lies at a depth of 0.0 Å for O, 0.5 Å for N and 2.0 Å for Sr", "note": "The lattice lengths are the unstrained crystal's, and the bare levels the strained film's.", "hse06_gap_eV": 5.78, "r2scan_rvv10_gap_without_spin_orbit_coupling_eV": 4.31, "spin_orbit_coupling_included": true, "bare_ionisation_energy_eV": 9.16, "bare_electron_affinity_eV": 3.38}, "fit": "1 cell of SrN₂O₆(110) on 3 of CdZnTe₂(100), with [001] along [011], in 84.8 Å² and 186 atoms; the film is strained by +1.7% and −0.1% in the plane and −0.7% along its normal", "values": {"valence_offset_eV": -3.92, "conduction_offset_eV": 0.33, "work_of_separation_J_per_m2": 0.31, "shortest_distance_across_A": 2.39, "interface_dipole_eV": -0.08, "alignment": "straddling (type I), with the lower conduction edge in CdZnTe₂ and the higher valence edge in CdZnTe₂"}, "standard_errors": {"valence_offset_eV": 0.03, "conduction_offset_eV": 0.03, "interface_dipole_eV": 0.08, "shortest_distance_across_A": 0.13}, "definitions": {"valence_offset_eV": "The film's valence edge less the substrate's.", "conduction_offset_eV": "The film's conduction edge less the substrate's.", "work_of_separation_J_per_m2": "The energy to part the interface into two relaxed slabs, with the film still strained.", "shortest_distance_across_A": "The shortest distance between an atom of the substrate and one of the film.", "interface_dipole_eV": "How far joining raises the film's levels against the substrate's, from where a common vacuum level puts them.", "standard_errors": "Rough allowances for tied endings, a field in a slab, charge in r²SCAN's bands or a semimetal's gap on the k-mesh. They aren't statistical, and leave out the method's own error."}, "search": ["the learned potential PET-MAD, with D3's dispersion, relaxed 32 placings of 2 pairs of endings, and has a work of separation of 0.34 J/m² for this one", "CdZnTe₂ ends, before relaxing and in one cell of its face, in CdTe, ZnTe at 2.2 Å", "SrN₂O₆ ends, before relaxing and in one cell of its face, in O₃, NO at 0.4 Å, Sr₂N₂O₂ at 1.4 Å, O₂ at 1.6 Å", "CdZnTe₂'s indices are on its ordered cell's axes, and its (100) is the (110) face of its parent zincblende"], "other_endings": ["in the same DFT with CdZnTe₂ ending in ZnTe, CdTe at 2.2 Å, which ranks 0.01 J/m² behind: valence offset −3.98 eV, conduction offset +0.27 eV, dipole −0.24 eV and work of separation 0.30 J/m², with a bare ionisation energy of 5.42 eV for CdZnTe₂ and O–Zn nearest across (its joined cell's furthest atom, of O, moved 2.26 Å; less sure, for a rearranged joined cell and a slab that may have changed form)", "another pair of endings ties with the first, in this ranking or in the potential's alone, so its values could have come first"], "bonding": "shortest distance across 2.39 Å (O–Cd, the film's atom first); contacts within 1.17 times their covalent radii and 0.7 Å of both atoms' shortest: O–Cd 1.2 per nm² at 2.39 Å, Sr–Te 1.2 per nm² at 3.34 Å", "structure": {"cell_A": [[4.431, 6.381, 0.0], [-8.861, 6.381, 0.0], [0.0, 0.0, 56.0]], "symbols": "Zn Te Cd Te Zn Te Cd Te Zn Te Cd Te Zn Te Cd Te Zn Te Cd Te Zn Te Cd Te Zn Te Cd Te Zn Te Cd Te Zn Te Cd Te Zn Te Cd Te Zn Te Cd Te Zn Te Cd Te Zn Te Cd Te Zn Te Cd Te Zn Te Cd Te O O O O N O O Sr Sr N N O O N O O O O O O O O N O O Sr Sr N N O O N O O O O O O O O N O O Sr Sr N N O O N O O O O O O O O N O O Sr Sr N N O O N O O O O O O O O N O O Sr Sr N N O O N O O O O O O O O N O O Sr Sr N N O O N O O O O O O O O N O O Sr Sr N N O O N O O O O", "substrate_atoms": 60, "positions_from_the_learned_potential_A": [[-2.22, 9.16, 8.11], [-4.43, 8.03, 7.32], [-4.43, 6.47, 9.67], [-2.22, 11.1, 9.84], [-2.22, 9.57, 11.99], [-4.43, 8.11, 11.99], [-4.43, 6.38, 14.21], [-2.22, 11.03, 14.21], [-2.22, 9.57, 16.42], [-4.43, 8.11, 16.42], [-4.43, 6.38, 18.64], [-2.22, 11.03, 18.64], [-2.22, 9.57, 20.85], [-4.43, 8.11, 20.85], [-4.43, 6.37, 23.06], [-2.2, 11.0, 23.08], [-2.2, 9.58, 25.37], [-4.45, 8.17, 25.21], [-4.55, 5.98, 26.88], [-2.25, 10.86, 27.62], [-6.65, 9.16, 8.11], [-0.0, 1.64, 7.32], [0.0, 0.09, 9.67], [2.21, 4.72, 9.84], [2.22, 3.19, 11.99], [0.0, 1.73, 11.99], [0.0, 0.0, 14.21], [2.22, 4.65, 14.21], [2.22, 3.19, 16.42], [0.0, 1.73, 16.42], [0.0, 0.0, 18.64], [2.22, 4.65, 18.64], [2.22, 3.19, 20.85], [0.0, 1.73, 20.85], [-4.42, 12.72, 23.05], [2.2, 4.65, 23.06], [2.16, 3.22, 25.33], [-0.02, 1.71, 25.23], [-4.48, 12.41, 27.12], [2.25, 4.36, 27.66], [-2.22, 2.78, 8.11], [-0.0, 8.03, 7.32], [0.0, 6.47, 9.67], [-2.22, 4.72, 9.84], [-2.22, 3.19, 11.99], [-0.0, 8.11, 11.99], [0.0, 6.38, 14.21], [-2.22, 4.65, 14.21], [-2.22, 3.19, 16.42], [-0.0, 8.11, 16.42], [0.0, 6.38, 18.64], [-2.22, 4.65, 18.64], [-2.22, 3.19, 20.85], [-0.0, 8.11, 20.85], [0.01, 6.42, 23.13], [-2.2, 4.67, 23.0], [-2.2, 3.21, 25.22], [0.04, 8.12, 25.35], [0.21, 6.21, 27.39], [-2.16, 4.74, 27.28], [-0.68, 4.54, 48.68], [1.18, 3.4, 48.68], [-0.01, 0.37, 47.81], [-4.62, 8.84, 47.87], [0.11, 3.73, 48.16], [-0.21, 3.22, 47.03], [-2.85, 9.57, 46.83], [-6.87, 8.05, 46.76], [-2.27, 4.66, 46.65], [-3.97, 9.04, 46.84], [3.73, 6.67, 46.79], [2.54, 6.31, 46.8], [-4.65, 5.84, 47.08], [-5.25, 5.21, 46.18], [-0.17, 0.61, 45.67], [-4.49, 8.69, 45.71], [-2.01, 7.04, 45.6], [-0.18, 5.88, 45.52], [-6.33, 5.63, 45.72], [-4.73, 4.16, 45.71], [-2.32, 2.48, 45.25], [1.95, 3.83, 45.12], [-0.84, 6.89, 45.17], [-0.34, 7.73, 44.41], [-6.99, 8.3, 44.09], [2.17, 6.28, 44.16], [-2.39, 9.47, 44.21], [-2.25, 3.03, 44.13], [1.96, 3.17, 44.05], [-2.19, 4.3, 44.07], [-4.33, 11.21, 43.86], [-3.78, 12.05, 43.12], [-2.26, 2.36, 43.09], [2.08, 3.75, 42.96], [-4.41, 8.25, 42.88], [-2.7, 6.94, 42.75], [-0.02, 0.23, 42.65], [-7.0, 5.56, 42.86], [-4.68, 3.8, 42.52], [-0.02, 5.61, 42.5], [-3.86, 7.24, 42.4], [-4.47, 6.53, 41.56], [1.74, 6.36, 41.45], [-2.33, 4.71, 41.42], [-6.76, 7.9, 41.42], [0.58, 5.87, 41.42], [-0.82, 9.94, 41.42], [-1.98, 9.45, 41.39], [-0.2, 2.9, 41.27], [-0.8, 2.18, 40.43], [-4.65, 3.82, 40.34], [0.03, 5.63, 40.32], [2.35, 3.78, 40.0], [-4.57, 9.33, 40.36], [-2.03, 2.3, 40.23], [-0.17, 1.34, 39.77], [-6.83, 5.72, 39.87], [-2.29, 7.0, 39.76], [-5.28, 10.15, 39.74], [-4.75, 10.92, 38.9], [-2.92, 5.21, 38.72], [-2.33, 9.5, 38.72], [2.1, 6.31, 38.72], [-6.6, 6.26, 38.76], [-2.49, 6.38, 38.68], [-6.16, 7.43, 38.72], [0.09, 8.08, 38.53], [0.62, 8.85, 37.69], [-6.81, 5.63, 37.71], [-2.28, 6.9, 37.55], [-0.05, 4.91, 37.67], [1.8, 3.93, 37.21], [-4.53, 3.28, 37.08], [-2.59, 2.45, 37.44], [-0.25, 0.61, 37.12], [-4.45, 8.8, 37.1], [0.57, 4.05, 37.01], [-0.04, 3.34, 36.17], [-2.69, 9.55, 36.05], [-6.76, 7.9, 36.02], [-2.33, 4.71, 36.02], [-3.85, 9.06, 36.03], [3.61, 6.75, 36.02], [2.45, 6.26, 36.0], [-4.63, 6.09, 35.88], [-5.23, 5.37, 35.03], [-0.22, 0.63, 34.94], [-4.41, 8.84, 34.93], [-2.09, 7.07, 34.53], [-0.21, 6.01, 34.74], [-6.39, 5.68, 34.66], [-4.68, 4.36, 34.56], [-2.35, 2.46, 34.5], [2.05, 3.87, 34.32], [-0.88, 6.94, 34.24], [-0.34, 7.75, 33.45], [-6.88, 8.33, 33.34], [2.08, 6.32, 33.34], [-2.3, 9.55, 33.31], [-2.19, 3.03, 33.41], [2.04, 3.2, 33.28], [-2.09, 4.28, 33.36], [-4.33, 11.24, 32.95], [-3.83, 12.1, 32.2], [-2.11, 2.36, 32.35], [2.07, 3.76, 32.16], [-4.33, 8.29, 31.73], [-2.88, 6.68, 31.64], [-0.05, 0.35, 31.88], [-7.09, 5.57, 31.78], [-4.64, 3.87, 31.71], [-0.11, 5.48, 31.74], [-3.88, 7.24, 31.19], [-4.5, 6.75, 30.21], [1.47, 6.55, 30.72], [-2.27, 4.36, 30.67], [-6.76, 7.98, 30.77], [0.33, 6.07, 30.73], [-0.62, 9.56, 30.72], [-1.76, 9.07, 30.77], [-0.15, 2.81, 30.12], [-0.51, 1.91, 29.3], [0.13, 9.39, 29.75], [-0.43, 6.16, 29.72], [-1.64, 1.86, 28.86], [0.39, 1.07, 28.96]], "relaxed_positions_A": [[-2.22, 9.16, 8.11], [-4.43, 8.03, 7.32], [-4.43, 6.47, 9.67], [-2.22, 11.1, 9.84], [-2.22, 9.57, 11.99], [-4.43, 8.11, 11.99], [-4.43, 6.38, 14.21], [-2.22, 11.03, 14.21], [-2.22, 9.57, 16.42], [-4.43, 8.11, 16.42], [-4.43, 6.38, 18.64], [-2.22, 11.03, 18.64], [-2.22, 9.57, 20.85], [-4.43, 8.11, 20.85], [-4.44, 6.4, 23.07], [-2.2, 11.02, 23.1], [-2.19, 9.65, 25.41], [-4.45, 8.22, 25.23], [-4.57, 6.06, 26.89], [-2.26, 10.94, 27.7], [-6.65, 9.16, 8.11], [-0.0, 1.64, 7.32], [0.0, 0.09, 9.67], [2.21, 4.72, 9.84], [2.22, 3.19, 11.99], [0.0, 1.73, 11.99], [0.0, 0.0, 14.21], [2.22, 4.65, 14.21], [2.22, 3.19, 16.42], [0.0, 1.73, 16.42], [0.0, 0.0, 18.64], [2.22, 4.65, 18.64], [2.22, 3.19, 20.85], [0.0, 1.73, 20.85], [-4.43, 12.73, 23.03], [2.18, 4.66, 23.08], [2.14, 3.24, 25.34], [-0.04, 1.71, 25.24], [-4.53, 12.41, 27.09], [2.22, 4.36, 27.71], [-2.22, 2.78, 8.11], [-0.0, 8.03, 7.32], [0.0, 6.47, 9.67], [-2.22, 4.72, 9.84], [-2.22, 3.19, 11.99], [0.0, 8.11, 11.99], [0.0, 6.38, 14.21], [-2.22, 4.65, 14.21], [-2.22, 3.19, 16.42], [0.0, 8.11, 16.42], [0.0, 6.38, 18.64], [-2.22, 4.65, 18.64], [-2.22, 3.19, 20.85], [0.0, 8.11, 20.85], [-0.01, 6.44, 23.11], [-2.22, 4.69, 23.01], [-2.21, 3.21, 25.19], [0.02, 8.14, 25.36], [0.17, 6.18, 27.33], [-2.22, 4.75, 27.28], [-0.68, 4.51, 48.58], [1.18, 3.38, 48.58], [-0.01, 0.34, 47.71], [-4.61, 8.81, 47.77], [0.12, 3.7, 48.06], [-0.2, 3.19, 46.93], [-2.85, 9.54, 46.73], [-6.87, 8.03, 46.65], [-2.27, 4.64, 46.55], [-3.97, 9.01, 46.73], [3.73, 6.65, 46.69], [2.54, 6.28, 46.7], [-4.65, 5.81, 46.98], [-5.24, 5.18, 46.07], [-0.17, 0.58, 45.56], [-4.48, 8.66, 45.61], [-2.01, 7.01, 45.5], [-0.18, 5.85, 45.41], [-6.32, 5.6, 45.62], [-4.73, 4.13, 45.61], [-2.32, 2.45, 45.15], [1.95, 3.8, 45.02], [-0.83, 6.86, 45.07], [-0.34, 7.71, 44.3], [-6.99, 8.28, 43.99], [2.17, 6.25, 44.06], [-2.38, 9.44, 44.11], [-2.25, 3.01, 44.03], [1.97, 3.14, 43.95], [-2.19, 4.27, 43.97], [-4.33, 11.18, 43.76], [-3.78, 12.02, 43.02], [-2.26, 2.33, 42.99], [2.08, 3.73, 42.86], [-4.41, 8.22, 42.77], [-2.69, 6.91, 42.64], [-0.02, 0.2, 42.55], [-7.0, 5.53, 42.76], [-4.68, 3.77, 42.41], [-0.01, 5.58, 42.4], [-3.85, 7.21, 42.3], [-4.47, 6.51, 41.46], [1.74, 6.33, 41.34], [-2.33, 4.68, 41.32], [-6.76, 7.88, 41.31], [0.59, 5.84, 41.32], [-0.82, 9.92, 41.31], [-1.98, 9.43, 41.29], [-0.2, 2.87, 41.17], [-0.8, 2.16, 40.32], [-4.65, 3.8, 40.24], [0.03, 5.6, 40.22], [2.36, 3.75, 39.9], [-4.57, 9.31, 40.26], [-2.03, 2.28, 40.13], [-0.17, 1.31, 39.67], [-6.83, 5.69, 39.77], [-2.29, 6.97, 39.66], [-5.28, 10.12, 39.64], [-4.75, 10.9, 38.8], [-2.92, 5.19, 38.62], [-2.33, 9.47, 38.62], [2.1, 6.29, 38.62], [-6.6, 6.24, 38.66], [-2.49, 6.36, 38.58], [-6.16, 7.4, 38.61], [0.09, 8.05, 38.43], [0.62, 8.82, 37.59], [-6.81, 5.6, 37.6], [-2.27, 6.87, 37.45], [-0.04, 4.88, 37.57], [1.81, 3.9, 37.1], [-4.52, 3.26, 36.98], [-2.58, 2.43, 37.34], [-0.25, 0.58, 37.02], [-4.45, 8.77, 37.0], [0.58, 4.02, 36.91], [-0.04, 3.32, 36.07], [-2.69, 9.52, 35.95], [-6.76, 7.88, 35.92], [-2.33, 4.69, 35.92], [-3.85, 9.03, 35.93], [3.61, 6.73, 35.92], [2.45, 6.24, 35.9], [-4.63, 6.06, 35.78], [-5.23, 5.35, 34.93], [-0.22, 0.61, 34.84], [-4.41, 8.8, 34.83], [-2.04, 7.05, 34.54], [-0.19, 5.94, 34.69], [-6.4, 5.64, 34.57], [-4.67, 4.34, 34.45], [-2.34, 2.41, 34.46], [2.03, 3.77, 34.2], [-0.85, 6.9, 34.22], [-0.3, 7.7, 33.42], [-6.82, 8.22, 33.22], [2.09, 6.24, 33.22], [-2.29, 9.49, 33.18], [-2.18, 2.98, 33.37], [2.08, 3.1, 33.16], [-2.08, 4.22, 33.3], [-4.32, 11.19, 32.89], [-3.81, 12.04, 32.13], [-2.1, 2.3, 32.31], [2.15, 3.66, 32.04], [-4.27, 8.22, 31.69], [-2.81, 6.62, 31.77], [-0.01, 0.31, 31.82], [-7.07, 5.49, 31.7], [-4.62, 3.76, 31.65], [-0.07, 5.4, 31.74], [-3.8, 7.13, 31.25], [-4.39, 6.57, 30.28], [1.46, 6.52, 30.69], [-2.26, 4.31, 30.6], [-6.67, 7.88, 30.6], [0.33, 6.02, 30.72], [-0.59, 9.44, 30.65], [-1.72, 8.92, 30.71], [-0.05, 2.82, 30.19], [-0.51, 1.96, 29.37], [0.15, 9.31, 29.67], [-0.45, 6.1, 29.73], [-1.66, 1.99, 29.0], [0.32, 1.07, 28.96]], "largest_force_eV_per_A": 0.163}, "notes_on_the_results": {"warnings": ["In the joined cell, through much of the slab of SrN₂O₆, some distances between neighbours have changed by about 0.3 Å beyond any strain, so it may no longer have the structure that is named."]}, "run_times": ["structure search with the learned potential PET-MAD and D3 (186 atoms): 1,141 s on 16 vCPUs (AMD EPYC).", "r²SCAN+rVV10 potentials and edges of a bulk crystal in our DFT code, 2 runs (4 to 36 atoms): 5 to 6 s each on 16 vCPUs (AMD EPYC).", "HSE06 band edges of a bulk crystal in our DFT code (4 atoms): 8 s on 16 vCPUs (AMD EPYC).", "HSE06 band edges of a bulk crystal in our DFT code (36 atoms): 16 s on 60 vCPUs (AMD EPYC).", "r²SCAN+rVV10 relaxation of a slab in our DFT code, 5 runs (60 to 186 atoms): 30 to 1,135 s each on 16 vCPUs (AMD EPYC).", "r²SCAN+rVV10 single point of a slab in our DFT code, 5 runs (60 to 186 atoms): 41 to 545 s each on 16 vCPUs (AMD EPYC, Intel Xeon)."]}